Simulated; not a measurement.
{"reaction": "SiCl4 + HI → SiCl3I + HCl", "what": "Protolysis in the gas: the I of HI takes the place of Cl on Si, and that leaves with its H.", "about": "One reaction of two uncharged molecules in the gas. The first is a precursor for atomic layer or chemical vapour deposition, a fragment of one or the product of its earlier exchanges, and the other a co-reactant, etchant, by-product or radical that it may meet. Such reactions run where doses overlap, and are only analogues of those on a surface. The reaction was listed by rule, so the same pair may react faster in another way, and its molecules may never have been made. Each is taken as a monomer, though some, such as BH3 and many of Al's, dimerise. Formulas show which atoms are joined, and no multiple bonds.", "method": {"program": "PySCF 2.15.1, in Gaussian basis sets with density fitting. Elements beyond Kr have scalar-relativistic core potentials, and lighter ones no relativity.", "search": "The learned potential OrbMol-v2 searched each molecule's shapes, conformers and spins. It sought the path from random guesses with the bonds half made, and by drawing the free molecules together, and followed each saddle down on both sides. Isomers of one complex are taken to interconvert freely.", "structures": "The lowest few forms of each molecule and the lowest path's saddles were relaxed in ωB97X-D3(BJ), in def2-TZVP with def2-SVP on C and H. So were that path's intermediates, and the reactants' complex and the deepest one where the potential binds them by over 34 kJ/mol, in one whole spin. That functional also gave the harmonic vibrations (by finite differences), the dipoles, the Mayer bond orders and the Hirshfeld charges, whose free atoms are spherical, spin-restricted Hartree–Fock ones.", "energies": "Single points on those structures in def2-TZVPD, with no counterpoise correction. ωB97M-V is the main method, and each molecule has the spin that is lowest in it. Open shells are unrestricted, and so is a singlet saddle, pair's complex or molecule with a partly filled d shell, where ωB97X-D3(BJ) finds that lower. Those states were tested for stability only in that functional, from which the others start. The d⁰ molecules of Cr, Ru and Os were tested too, unless a doubt says otherwise, but are taken as open shells only where all four functionals prefer that by 8 kJ/mol or more, since exact exchange favours it. Other singlet molecules are restricted and untested. r²SCAN has no exact exchange, and usually puts barriers too low. Spin–orbit coupling is left out, but for the levels of free O, OH and halogen atoms, which are from separate first-order PBE0 runs in our DFT code.", "CCSD(T)": "On restricted Hartree–Fock orbitals with a frozen core, in def2-TZVPP, plus MP2's change on going to def2-QZVPP. It isn't extrapolated to a complete basis. Transition metals' outer s and p shells, and the d shells of Ga to Br and In to I, are correlated in these valence bases with no counterpoise correction, which overbinds their saddles and complexes (by up to 26 kJ/mol, or 39%, in a few tests in MP2).", "thermal_terms": "Ideal gases at 1 bar, of rigid rotors with unscaled harmonic vibrations, each in one conformer. The entropy of modes under about 100 cm⁻¹ is damped by Grimme's formula. All the methods share these terms.", "rates": "Transition-state theory from the free reactants over each saddle, with Eckart's tunnelling. That is in series with their meeting, as hard spheres 5 Å across, and with the products' parting, by detailed balance with such a meeting (or for a single product, with its falling apart at kT/h). They're forward rates, in the limit of high pressure, with any complex in a steady state. An error of 10 kJ/mol changes one eightfold at 300 °C. The shared entropies' error can be tenfold too, and isn't in the spread."}, "known_errors": ["Against measurements on small molecules, ωB97M-V missed three of our five marks. Its reaction enthalpies are off by 7 kJ/mol on average (8%) in 27 cases with no transition metal, which passed, and by 20 (24%) in 14 with one, which missed. Its 16 rates of abstraction are off threefold on average, which passed. Its 12 other rates are off twentyfold, and their changes between like cases by 106%, which missed. The worst are its only two of transition metals: Ti(NMe2)4 with NH3 is ten million times too slow, for no known reason, and Fe(CO)4 with H2, which changes spin, 20,000 times too fast. Its 20 activation energies are off by 7 kJ/mol (42%), which missed. In that order CCSD(T), which lacks that Ti case, is off by 6%, 16%, elevenfold, eightfold and 21%. Four more cases have no calculated rate. Nearly all the rates are of silanes and germanes, and none is of Mo, W, Ru, Rh or Ir, nor of an exchange between centres, a silylation, an addition to an oxo or a transfer of O.", "In 47 random cases with a rate, most of them small, a separate search from other random starts gave one over ten times higher in 1 (2%), by 300,000 times, and over ten times lower in 2.", "DFT refines only the potential's lowest saddle for a stage, unless that fails. "], "molecules": {"SiCl4": {"spin": "singlet", "reacting_bonds": ["Si–Cl 2.02 Å, order 1.25"], "charges_e": ["Si +0.34"], "dipole_D": 0.01, "symmetry_number": 12}, "HI": {"spin": "singlet", "reacting_bonds": ["H–I 1.61 Å, order 0.99"], "dipole_D": 0.51, "symmetry_number": 1}, "SiCl3I": {"spin": "singlet", "reacting_bonds": ["Si–I 2.39 Å, order 1.24"], "charges_e": ["Si +0.29"], "dipole_D": 0.48, "symmetry_number": 3}, "HCl": {"spin": "singlet", "reacting_bonds": ["H–Cl 1.28 Å, order 0.99"], "dipole_D": 1.26, "symmetry_number": 1}}, "reaction_enthalpy_at_298_K_kJ_mol": {"ωB97M-V": 22.0, "PW6B95-D3(BJ)": 17.9, "PBE0-D3(BJ)": 15.7, "r²SCAN-D4": 21.4, "CCSD(T)": 18.4, "range": "6.3 kJ/mol, 33% of their mean size", "signs": "agree"}, "of_which_zero_point_kJ_mol": 1.5, "reaction_entropy_at_298_K_J_mol_K": 11.5, "ωB97M-V_reaction_free_energy_at_1_bar_kJ_mol": {"100 °C": 17.8, "200 °C": 16.9, "300 °C": 15.9, "400 °C": 15.0}, "paths": [{"whole_spin": "singlet", "tries": 192, "path": "The lowest found. A lower one may exist.", "stages": [{"saddle_between": "the reactants' complex and the products' complex, by descents in DFT", "imaginary_mode_cm-1": "434i", "enthalpy_over_the_free_reactants_at_298_K_kJ_mol": {"ωB97M-V": 183.9, "PW6B95-D3(BJ)": 169.7, "PBE0-D3(BJ)": 158.0, "r²SCAN-D4": 161.4, "CCSD(T)": 186.0, "range": "28.0 kJ/mol, 16% of their mean size", "signs": "agree"}, "of_which_zero_point_kJ_mol": -0.6, "entropy_at_298_K_J_mol_K": -130.5, "parting": ["Si–Cl 2.31 Å, order 0.70", "H–I 2.01 Å, order 0.35"], "forming": ["Si–I 2.73 Å, order 0.73", "H–Cl 1.43 Å, order 0.62"], "charge_on_the_first_reactants_atoms_e": 0.02, "structure_Å": "Cl 0.00 0.00 0.00; Si -1.56 0.36 -1.25; Cl -3.38 -0.46 -0.88; Cl -0.98 -0.89 -2.82; Cl -1.38 2.08 -2.80; I -2.24 2.54 0.24; H -1.78 2.89 -1.69"}]}], "rates": {"°C": [100, 200, 300, 400], "log10_rate_constant_cm3_per_molecule_and_s": {"ωB97M-V": [-39.0, -33.4, -29.8, -27.2], "PW6B95-D3(BJ)": [-37.0, -31.8, -28.5, -26.1], "PBE0-D3(BJ)": [-35.3, -30.5, -27.4, -25.2], "r²SCAN-D4": [-35.8, -30.9, -27.7, -25.4], "CCSD(T)": [-39.3, -33.6, -29.9, -27.3], "range": [4.0, 3.1, 2.5, 2.1]}, "ωB97M-V_log10_chance_per_collision": [-29.4, -23.9, -20.3, -17.7], "ωB97M-V_limited_at_300_°C_by": "a saddle", "ωB97M-V_tunnelling_factor_at_the_highest_saddle": [1.1, 1.1, 1.1, 1.0]}, "run_times": ["search over shapes, conformers and spins, with the learned potential OrbMol-v2, 4 runs (2 to 5 atoms): 7 to 12 s each on 4 vCPUs (AMD EPYC, Intel Xeon).", "ωB97X-D3(BJ) relaxations and vibrations, and single points in four functionals, in PySCF, 2 runs (5 atoms): 105 to 157 s each on 8 vCPUs (AMD EPYC).", "ωB97X-D3(BJ) relaxations and vibrations, and single points in four functionals, in PySCF, 2 runs (2 atoms): 8 to 11 s each on 4 vCPUs (AMD EPYC).", "search for a reaction's path, with the learned potential OrbMol-v2, 2 runs (7 atoms): 74 to 226 s each on 16 vCPUs (AMD EPYC, Intel Xeon).", "ωB97X-D3(BJ) saddle search and vibrations, and single points in four functionals, in PySCF (7 atoms): 1,240 s on 8 vCPUs (Intel Xeon).", "CCSD(T) in a triple-zeta basis, and MP2 in that and a quadruple-zeta one, in PySCF (7 atoms): 1,061 s on 16 vCPUs (AMD EPYC).", "CCSD(T) in a triple-zeta basis, and MP2 in that and a quadruple-zeta one, in PySCF, 2 runs (5 atoms): 164 to 537 s each on 8 vCPUs (AMD EPYC).", "CCSD(T) in a triple-zeta basis, and MP2 in that and a quadruple-zeta one, in PySCF, 2 runs (2 atoms): 4 to 5 s each on 4 vCPUs (AMD EPYC)."]}